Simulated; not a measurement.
{"material": "P2/c ScNbO₄(110) on F-43m TiCoSb(110)", "family": "junctions of semiconductors and insulators", "design": {"substrate": "TiCoSb", "film": "ScNbO4", "fit": 1}, "method": "One abrupt interface between two stoichiometric slabs in vacuum, at 0 K, with the film strained to the substrate. Indices are on the axes of each space group's standard setting. Each crystal was relaxed beforehand in r²SCAN+rVV10 in VASP. The learned potential PET-MAD ranked its faces and endings, and with D3 chose the arrangement, and but for magnetic metals and some other magnets set the film's thinning and inner displacements and each slab's far face, which DFT holds as they are. r²SCAN+rVV10 in our DFT code (PAW, 480 eV, dipole correction) relaxed up to 6 Å on each side of the interface, and the same atoms of each slab alone, for up to three pairs of endings. The values are those of the pair with the highest work of separation less the cost of its two cuts, which is the potential's less what the bare slabs gain in DFT. Band edges are those of the unstrained bulk crystals in HSE06, plus any spin–orbit shift from r²SCAN in VASP, lined up by the atoms' potentials in each slab's middle, and followed to the interface along any field there.", "check_against_measurements": {"summary": "The valence offsets were compared with published measurements on 103 pairs, whatever face was measured, and the conduction offsets on 40, many of them derived from measured gaps. They were 0.91 and 0.93 eV off (root mean square). Half of the valence offsets were within 0.38 eV, but 19 missed by over 1 eV, and the worst by 3.9 eV. Sorted afterwards, those with a face that is said to be made neutral by a partly filled plane, or with a warning of a field, did no better than predicting no change, and those with a gap of over 6 eV were about 1.2 eV off. The work and the dipole are unchecked. About a fifth of the library was added after this comparison: most of its magnets, ordered alloys and semimetals, every crystal of over 24 atoms, and those with Pr, Nd or a noble gas.", "properties": {"valence offset": {"bar": "missed, with a mean error in a change of 0.92 eV, against a bar of 0.35 and 1.76 for predicting no change", "least_change_taken_as_resolved": "0.95 eV"}, "conduction offset": {"bar": "missed, with a mean error in a change of 0.70 eV, against a bar of 0.35 and 1.42 for predicting no change", "least_change_taken_as_resolved": "0.95 eV"}}}, "known_limit": "Our DFT code often warns that a k-mesh, which is shifted off Γ, lacks the crystal's symmetry. For 107 bulk crystals with that warning, the HSE06 gaps were within 0.1 eV of VASP's. Its effect on the slabs is untested.", "warnings": ["Nothing tests how far the two crystals would react in time, or whether this interface could be grown. Other faces, endings or oxygen contents can give very different values."], "caution": "Some of these results are doubtful; see the notes after them.", "substrate": {"formula": "TiCoSb", "space_group": "F-43m", "lattice_lengths_A": [5.84, 5.84, 5.84], "face": "(110)", "cells_in_the_ending": 1, "outer_planes_before_relaxing": "TiCoSb, TiCoSb at 2.1 Å", "on_the_relaxed_bare_face": "each element's outermost atom lies at a depth of 0.0 Å for Sb, 0.4 Å for Ti and 0.4 Å for Co", "hse06_gap_eV": 1.4, "r2scan_rvv10_gap_without_spin_orbit_coupling_eV": 1.21, "spin_orbit_coupling_included": true, "bare_ionisation_energy_eV": 4.84, "bare_electron_affinity_eV": 3.44}, "film": {"formula": "ScNbO4", "space_group": "P2/c", "lattice_lengths_A": [4.818, 5.673, 5.089], "face": "(110)", "cells_in_the_ending": 1, "outer_planes_before_relaxing": "ScNbO₂, O₂ at 0.8 Å, O₂ at 2.0 Å, ScNbO₂ at 2.7 Å", "on_the_relaxed_bare_face": "each element's outermost atom lies at a depth of 0.0 Å for O, 0.7 Å for Sc and 0.8 Å for Nb", "note": "The lattice lengths are the unstrained crystal's, and the bare levels the strained film's.", "hse06_gap_eV": 5.14, "r2scan_rvv10_gap_without_spin_orbit_coupling_eV": 4.0, "spin_orbit_coupling_included": true, "bare_ionisation_energy_eV": 8.14, "bare_electron_affinity_eV": 3.0}, "fit": "2 cells of ScNbO₄(110) on 3 of TiCoSb(110), with [1-10] along [1-1-2], in 72.3 Å² and 219 atoms; the film is strained by −0.5% and −4.0% in the plane and +2.8% along its normal", "values": {"valence_offset_eV": -3.45, "conduction_offset_eV": 0.29, "work_of_separation_J_per_m2": 1.29, "shortest_distance_across_A": 1.88, "interface_dipole_eV": -0.16, "alignment": "straddling (type I), with the lower conduction edge in TiCoSb and the higher valence edge in TiCoSb"}, "standard_errors": {}, "definitions": {"valence_offset_eV": "The film's valence edge less the substrate's.", "conduction_offset_eV": "The film's conduction edge less the substrate's.", "work_of_separation_J_per_m2": "The energy to part the interface into two relaxed slabs, with the film still strained.", "shortest_distance_across_A": "The shortest distance between an atom of the substrate and one of the film.", "interface_dipole_eV": "How far joining raises the film's levels against the substrate's, from where a common vacuum level puts them."}, "search": ["the learned potential PET-MAD, with D3's dispersion, relaxed 32 placings, and has a work of separation of 1.42 J/m² for this one", "TiCoSb ends, before relaxing and in one cell of its face, in TiCoSb, TiCoSb at 2.1 Å", "ScNbO₄ ends, before relaxing and in one cell of its face, in ScNbO₂, O₂ at 0.8 Å, O₂ at 2.0 Å, ScNbO₂ at 2.7 Å"], "other_endings": [], "bonding": "shortest distance across 1.88 Å (O–Ti, the film's atom first); contacts within 1.17 times their covalent radii and 0.7 Å of both atoms' shortest: O–Ti 4.1 per nm² at 1.88–1.93 Å, O–Co 1.4 per nm² at 2.11 Å, Nb–Co 1.4 per nm² at 2.46 Å, Sc–Sb 2.8 per nm² at 3.07–3.12 Å, Sc–Co 1.4 per nm² at 3.37 Å", "structure": {"cell_A": [[4.129, 5.84, 0.0], [-8.258, 5.84, 0.0], [0.0, 0.0, 56.0]], "symbols": "Ti Co Sb Ti Co Sb Ti Co Sb Ti Co Sb Ti Co Sb Ti Co Sb Ti Co Sb Ti Co Sb Ti Co Sb Ti Co Sb Ti Co Sb Ti Co Sb Ti Co Sb Ti Co Sb Ti Co Sb Ti Co Sb Ti Co Sb Ti Co Sb Ti Co Sb Ti Co Sb Ti Co Sb Ti Co Sb Ti Co Sb Ti Co Sb Ti Co Sb Ti Co Sb Ti Co Sb Ti Co Sb Ti Co Sb Ti Co Sb Ti Co Sb Ti Co Sb Ti Co Sb O O Sc Nb O O O O Nb Sc O O O O Sc Nb O O O O Nb Sc O O O O Sc Nb O O O O Nb Sc O O O O Sc Nb O O O O Nb Sc O O O O Sc Nb O O O O Nb Sc O O O O Sc Nb O O O O Nb Sc O O O O Sc Nb O O O O Nb Sc O O O O Sc Nb O O O O Nb Sc O O O O Sc Nb O O O O Nb Sc O O O O Sc Nb O O O O Nb Sc O O", "substrate_atoms": 99, "positions_from_the_learned_potential_A": [[-4.13, 5.75, 7.77], [-2.07, 10.14, 7.8], [-4.13, 8.65, 7.45], [-2.06, 8.76, 9.61], [-4.13, 7.25, 9.68], [-2.07, 5.84, 9.73], [-4.13, 5.83, 11.76], [-2.07, 10.21, 11.77], [-4.13, 8.75, 11.72], [-2.06, 8.76, 13.79], [-4.13, 7.3, 13.79], [-2.06, 5.84, 13.79], [-4.13, 5.84, 15.86], [-6.19, 4.38, 15.86], [-4.13, 8.76, 15.86], [-2.06, 8.76, 17.92], [-4.13, 7.3, 17.92], [-2.06, 5.84, 17.92], [-4.13, 5.84, 19.99], [-6.19, 4.38, 19.99], [-4.13, 8.76, 19.99], [-2.06, 8.76, 22.05], [-4.13, 7.3, 22.05], [-2.06, 5.84, 22.05], [-4.12, 5.83, 24.1], [-2.06, 10.21, 24.1], [-4.14, 8.75, 24.11], [-2.09, 8.79, 26.17], [-4.13, 7.27, 26.16], [-2.07, 5.86, 26.16], [-4.1, 5.85, 28.29], [-6.22, 4.46, 28.18], [-4.09, 8.64, 28.28], [-4.13, 11.59, 7.77], [2.06, 4.3, 7.8], [-0.0, 2.81, 7.45], [-6.19, 8.76, 9.61], [-0.0, 1.41, 9.68], [-6.2, 5.84, 9.73], [-4.13, 11.67, 11.76], [2.06, 4.37, 11.77], [-0.0, 2.91, 11.72], [2.06, 2.92, 13.79], [0.0, 1.46, 13.79], [-6.19, 5.84, 13.79], [0.0, 0.0, 15.86], [2.06, 4.38, 15.86], [0.0, 2.92, 15.86], [2.06, 2.92, 17.92], [0.0, 1.46, 17.92], [-6.19, 5.84, 17.92], [0.0, 0.0, 19.99], [2.06, 4.38, 19.99], [-0.0, 2.92, 19.99], [2.06, 2.92, 22.05], [0.0, 1.46, 22.05], [-6.19, 5.84, 22.05], [-4.12, 11.67, 24.09], [2.06, 4.36, 24.07], [-0.01, 2.92, 24.1], [2.05, 2.9, 26.17], [-0.01, 1.45, 26.14], [-6.2, 5.86, 26.14], [-4.18, 11.55, 28.11], [2.1, 4.29, 28.11], [-0.05, 2.77, 28.35], [-0.0, 5.75, 7.77], [-2.07, 4.3, 7.8], [-0.0, 8.65, 7.45], [-2.06, 2.92, 9.61], [-0.0, 7.25, 9.68], [2.06, 5.84, 9.73], [0.0, 5.83, 11.76], [-2.07, 4.37, 11.77], [-0.0, 8.75, 11.72], [-2.06, 2.92, 13.79], [0.0, 7.3, 13.79], [2.06, 5.84, 13.79], [-0.0, 5.84, 15.86], [-2.06, 4.38, 15.86], [-4.13, 2.92, 15.86], [-2.06, 2.92, 17.92], [0.0, 7.3, 17.92], [2.06, 5.84, 17.92], [-0.0, 5.84, 19.99], [-2.06, 4.38, 19.99], [-4.13, 2.92, 19.99], [-2.06, 2.92, 22.05], [0.0, 7.3, 22.05], [2.06, 5.84, 22.05], [-0.0, 5.83, 24.1], [-2.07, 4.39, 24.11], [0.01, 8.75, 24.12], [-2.01, 2.95, 26.2], [0.0, 7.27, 26.16], [2.07, 5.84, 26.1], [0.1, 5.58, 28.12], [-2.08, 4.43, 28.2], [-4.17, 3.0, 28.1], [-3.35, 9.1, 48.51], [-5.06, 5.65, 48.55], [-4.25, 7.4, 47.85], [-1.96, 10.13, 47.75], [-0.81, 8.77, 47.38], [-1.93, 5.0, 47.28], [-6.64, 5.02, 46.11], [-3.28, 7.11, 46.1], [-2.44, 5.43, 45.58], [-0.32, 8.31, 45.49], [-4.04, 4.5, 45.26], [-0.63, 6.35, 45.22], [-5.51, 7.08, 44.41], [-2.02, 8.88, 44.34], [-5.66, 5.09, 44.11], [-3.69, 8.05, 44.04], [-2.96, 6.33, 43.61], [0.59, 8.2, 43.5], [-4.26, 8.56, 42.35], [-4.88, 4.61, 42.26], [-0.02, 8.73, 41.82], [-2.15, 5.83, 41.77], [-1.66, 7.85, 41.51], [-2.33, 3.84, 41.48], [-3.08, 10.45, 40.61], [-3.75, 6.44, 40.58], [-3.26, 8.46, 40.32], [-5.39, 5.56, 40.27], [-4.65, 3.84, 39.83], [-1.15, 5.73, 39.74], [-5.95, 6.08, 38.58], [-2.44, 7.97, 38.49], [-1.7, 6.25, 38.05], [-3.83, 3.35, 38.0], [-3.34, 5.37, 37.74], [0.12, 7.2, 37.71], [-4.77, 7.97, 36.84], [-5.43, 3.96, 36.8], [-4.94, 5.98, 36.55], [-2.95, 8.92, 36.5], [-2.21, 7.2, 36.06], [-2.83, 3.25, 35.97], [-3.46, 9.36, 34.73], [-4.18, 5.52, 34.65], [-3.48, 3.77, 34.31], [-1.36, 6.64, 34.29], [-0.99, 8.69, 34.01], [-1.6, 4.62, 34.0], [-6.76, 5.62, 32.75], [-2.84, 7.04, 32.67], [-2.41, 9.36, 32.63], [-4.71, 6.56, 32.61], [-4.37, 4.7, 32.25], [-0.29, 6.41, 32.43], [-5.37, 7.0, 30.96], [-1.38, 8.46, 31.0], [-1.4, 6.58, 30.95], [-3.29, 3.7, 30.9], [-2.89, 5.6, 29.83], [0.0, 6.44, 29.75], [0.78, 6.18, 48.51], [-0.94, 2.73, 48.55], [-0.12, 4.48, 47.85], [2.17, 7.21, 47.75], [3.32, 5.85, 47.38], [-6.06, 7.92, 47.28], [-2.51, 2.1, 46.11], [0.85, 4.19, 46.1], [1.69, 2.51, 45.58], [3.81, 5.39, 45.49], [0.08, 1.58, 45.26], [-4.76, 9.27, 45.22], [-1.38, 4.16, 44.41], [2.1, 5.96, 44.34], [-1.53, 2.18, 44.11], [0.44, 5.13, 44.04], [1.17, 3.41, 43.61], [-3.53, 11.12, 43.5], [-0.13, 5.64, 42.35], [-0.75, 1.69, 42.26], [-4.15, 11.65, 41.82], [1.98, 2.91, 41.77], [2.47, 4.93, 41.51], [-6.46, 6.76, 41.48], [1.05, 7.53, 40.61], [0.38, 3.52, 40.58], [0.87, 5.54, 40.32], [-1.26, 2.64, 40.27], [-0.52, 0.92, 39.83], [-5.28, 8.65, 39.74], [-1.82, 3.16, 38.58], [1.69, 5.05, 38.49], [-5.83, 9.17, 38.05], [0.3, 0.43, 38.0], [0.79, 2.45, 37.74], [-4.01, 10.12, 37.71], [-0.64, 5.05, 36.84], [-1.31, 1.04, 36.8], [-0.82, 3.06, 36.55], [1.18, 6.0, 36.5], [1.92, 4.28, 36.06], [-6.96, 6.17, 35.97], [0.66, 6.62, 34.82], [-0.02, 2.57, 34.72], [-7.61, 6.66, 34.32], [-5.49, 9.55, 34.34], [3.2, 5.69, 34.16], [-5.78, 7.59, 33.85], [-2.69, 2.71, 32.75], [1.17, 4.4, 33.22], [1.75, 6.46, 32.88], [-0.45, 3.57, 32.75], [-0.4, 1.65, 32.5], [-4.39, 9.27, 32.03], [-1.39, 4.37, 31.31], [2.55, 5.72, 31.08], [2.59, 3.93, 30.65], [-7.43, 6.8, 31.0], [1.0, 3.09, 31.11], [-7.23, 5.41, 29.6]], "relaxed_positions_A": [[-4.13, 5.75, 7.77], [-2.07, 10.14, 7.8], [-4.13, 8.65, 7.45], [-2.06, 8.76, 9.61], [-4.13, 7.25, 9.68], [-2.07, 5.84, 9.73], [-4.13, 5.83, 11.76], [-2.07, 10.21, 11.77], [-4.13, 8.75, 11.72], [-2.06, 8.76, 13.79], [-4.13, 7.3, 13.79], [-2.06, 5.84, 13.79], [-4.13, 5.84, 15.86], [-6.19, 4.38, 15.86], [-4.13, 8.76, 15.86], [-2.06, 8.76, 17.92], [-4.13, 7.3, 17.92], [-2.06, 5.84, 17.92], [-4.13, 5.84, 19.99], [-6.19, 4.38, 19.99], [-4.13, 8.76, 19.99], [-2.06, 8.76, 22.05], [-4.13, 7.3, 22.05], [-2.06, 5.84, 22.05], [-4.14, 5.84, 24.12], [-2.06, 10.22, 24.14], [-4.13, 8.76, 24.11], [-2.11, 8.79, 26.21], [-4.14, 7.31, 26.17], [-2.09, 5.88, 26.19], [-4.13, 5.9, 28.37], [-6.12, 4.55, 28.37], [-4.11, 8.7, 28.29], [-4.13, 11.59, 7.77], [2.06, 4.3, 7.8], [-0.0, 2.81, 7.45], [-6.19, 8.76, 9.61], [-0.0, 1.41, 9.68], [-6.2, 5.84, 9.73], [-4.13, 11.67, 11.76], [2.06, 4.37, 11.77], [-0.0, 2.91, 11.72], [2.06, 2.92, 13.79], [0.0, 1.46, 13.79], [-6.19, 5.84, 13.79], [0.0, 0.0, 15.86], [2.06, 4.38, 15.86], [0.0, 2.92, 15.86], [2.06, 2.92, 17.92], [0.0, 1.46, 17.92], [-6.19, 5.84, 17.92], [0.0, 0.0, 19.99], [2.06, 4.38, 19.99], [0.0, 2.92, 19.99], [2.06, 2.92, 22.05], [0.0, 1.46, 22.05], [-6.19, 5.84, 22.05], [-4.12, 11.68, 24.11], [2.06, 4.37, 24.09], [-0.01, 2.92, 24.1], [2.04, 2.91, 26.16], [0.0, 1.44, 26.14], [-6.18, 5.85, 26.21], [-4.19, 11.57, 28.18], [2.08, 4.35, 28.21], [0.03, 2.76, 28.32], [-0.0, 5.75, 7.77], [-2.07, 4.3, 7.8], [-0.0, 8.65, 7.45], [-2.06, 2.92, 9.61], [-0.0, 7.25, 9.68], [2.06, 5.84, 9.73], [0.0, 5.83, 11.76], [-2.07, 4.37, 11.77], [-0.0, 8.75, 11.72], [-2.06, 2.92, 13.79], [0.0, 7.3, 13.79], [2.06, 5.84, 13.79], [0.0, 5.84, 15.86], [-2.06, 4.38, 15.86], [-4.13, 2.92, 15.86], [-2.06, 2.92, 17.92], [0.0, 7.3, 17.92], [2.06, 5.84, 17.92], [0.0, 5.84, 19.99], [-2.06, 4.38, 19.99], [-4.13, 2.92, 19.99], [-2.06, 2.92, 22.05], [0.0, 7.3, 22.05], [2.06, 5.84, 22.05], [-0.01, 5.83, 24.12], [-2.06, 4.4, 24.12], [0.01, 8.76, 24.14], [-2.0, 2.95, 26.22], [-0.01, 7.3, 26.23], [2.07, 5.84, 26.13], [0.09, 5.63, 28.14], [-2.03, 4.27, 28.09], [-4.16, 3.05, 28.13], [-3.55, 9.31, 48.57], [-5.27, 5.86, 48.6], [-4.45, 7.61, 47.91], [-2.16, 10.34, 47.81], [-1.02, 8.98, 47.43], [-2.13, 5.22, 47.34], [-6.84, 5.23, 46.16], [-3.48, 7.32, 46.16], [-2.64, 5.64, 45.64], [-0.53, 8.53, 45.54], [-4.25, 4.71, 45.32], [-0.84, 6.56, 45.27], [-5.71, 7.29, 44.47], [-2.23, 9.09, 44.4], [-5.86, 5.31, 44.16], [-3.89, 8.26, 44.1], [-3.16, 6.54, 43.66], [0.39, 8.41, 43.55], [-4.46, 8.77, 42.41], [-5.09, 4.82, 42.32], [-0.22, 8.94, 41.88], [-2.35, 6.04, 41.83], [-1.86, 8.06, 41.57], [-2.53, 4.05, 41.54], [-3.29, 10.66, 40.67], [-3.95, 6.65, 40.63], [-3.46, 8.67, 40.38], [-5.59, 5.77, 40.33], [-4.86, 4.05, 39.89], [-1.35, 5.94, 39.8], [-6.15, 6.29, 38.64], [-2.64, 8.18, 38.54], [-1.9, 6.46, 38.1], [-4.03, 3.56, 38.06], [-3.55, 5.59, 37.8], [-0.08, 7.41, 37.76], [-4.97, 8.18, 36.89], [-5.64, 4.17, 36.86], [-5.15, 6.2, 36.6], [-3.15, 9.13, 36.56], [-2.41, 7.41, 36.12], [-3.03, 3.46, 36.03], [-3.65, 9.64, 34.83], [-4.35, 5.74, 34.77], [-3.72, 3.99, 34.37], [-1.6, 6.86, 34.3], [-1.23, 8.92, 34.08], [-1.85, 4.84, 34.03], [-7.01, 5.91, 32.82], [-3.06, 7.26, 32.74], [-2.62, 9.61, 32.66], [-4.97, 6.9, 32.62], [-4.67, 4.99, 32.37], [-0.52, 6.53, 32.46], [-5.7, 7.38, 31.02], [-1.55, 8.67, 31.09], [-1.69, 6.77, 30.98], [-3.67, 3.97, 31.02], [-3.32, 5.94, 30.12], [-0.36, 6.56, 29.72], [0.58, 6.4, 48.57], [-1.14, 2.94, 48.6], [-0.32, 4.69, 47.91], [1.97, 7.42, 47.81], [3.11, 6.06, 47.43], [-6.26, 8.14, 47.34], [-2.71, 2.31, 46.16], [0.65, 4.4, 46.16], [1.49, 2.72, 45.64], [3.6, 5.61, 45.54], [-0.12, 1.79, 45.32], [-4.97, 9.48, 45.27], [-1.58, 4.37, 44.47], [1.9, 6.17, 44.4], [-1.73, 2.39, 44.16], [0.24, 5.35, 44.1], [0.96, 3.62, 43.66], [-3.74, 11.33, 43.55], [-0.34, 5.85, 42.41], [-0.96, 1.9, 42.32], [-4.35, 11.86, 41.88], [1.78, 3.12, 41.83], [2.27, 5.14, 41.57], [-6.66, 6.97, 41.54], [0.84, 7.74, 40.67], [0.18, 3.73, 40.63], [0.67, 5.75, 40.38], [-1.46, 2.85, 40.33], [-0.73, 1.13, 39.89], [-5.48, 8.86, 39.8], [-2.02, 3.38, 38.64], [1.49, 5.26, 38.54], [-6.03, 9.38, 38.1], [0.09, 0.64, 38.06], [0.58, 2.67, 37.8], [-4.21, 10.33, 37.76], [-0.84, 5.26, 36.89], [-1.51, 1.25, 36.86], [-1.02, 3.28, 36.6], [0.98, 6.21, 36.56], [1.72, 4.49, 36.12], [-7.16, 6.38, 36.03], [0.42, 6.83, 34.89], [-0.23, 2.8, 34.8], [-7.83, 6.91, 34.38], [-5.65, 9.8, 34.3], [2.96, 5.97, 34.22], [-5.96, 7.82, 34.0], [-2.98, 2.94, 32.8], [0.95, 4.63, 33.3], [1.52, 6.7, 32.9], [-0.67, 3.87, 32.74], [-0.61, 1.96, 32.54], [-4.61, 9.42, 32.25], [-1.69, 4.56, 31.29], [2.43, 5.91, 31.2], [2.41, 4.13, 30.64], [-7.75, 7.03, 30.97], [0.74, 3.44, 31.11], [-7.4, 5.44, 29.8]], "largest_force_eV_per_A": 0.066}, "notes_on_the_results": {"warnings": ["Alone, the slab of TiCoSb has states deep in its gap, as a face that isn't fully reconstructed does. Its bare levels, the dipole and the work may therefore be far from a real surface's, and so may the line-up where the crystals hardly bond.", "The joined cell has rearranged, moving an atom of O in ScNbO₄ by 2.1 Å, and another search could end elsewhere.", "The crystals have begun to react or mix, and the values include that. These atoms have lost at least half of their shortest bonds to their own crystal, and are bonded to the other: 1 O of ScNbO₄ (from Sc to Ti) and 1 O of ScNbO₄ (from Nb to Ti)."]}, "run_times": ["structure search with the learned potential PET-MAD and D3 (219 atoms): 553 s on 16 vCPUs (AMD EPYC).", "r²SCAN+rVV10 potentials and edges of a bulk crystal in our DFT code, 2 runs (3 to 12 atoms): 5 to 10 s each on 16 vCPUs (AMD EPYC, Intel Xeon).", "HSE06 band edges of a bulk crystal in our DFT code, 2 runs (3 to 12 atoms): 7 to 9 s each on 16 vCPUs (AMD EPYC).", "r²SCAN+rVV10 relaxation of a slab in our DFT code, 3 runs (99 to 219 atoms): 85 to 1,851 s each on 16 vCPUs (Intel Xeon).", "r²SCAN+rVV10 single point of a slab in our DFT code, 3 runs (99 to 219 atoms): 118 to 401 s each on 16 vCPUs (Intel Xeon)."]}